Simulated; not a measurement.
{"material": "amorphous Mg₄₆Si₄₄Ti₁₀ oxide", "family": "silicate, aluminate and oxynitride glasses", "design": {"Al": 0, "Mg": 46, "Sr": 0, "La": 0, "Y": 0, "Sc": 0, "Ta": 0, "Ti": 10, "nitrogen": 0}, "nominal_atomic_percent": {"Mg": 18.11, "Si": 17.32, "Ti": 3.94, "O": 60.63}, "method": "One small cell of this glass, which a learned potential quenched from the melt. r²SCAN in the DFT code relaxed the atoms without spin, in a cell whose volume the potential had set, and HSE06 was run on the result. A gap lies between a cell's highest filled and lowest empty levels at Γ, so tail and defect states count. The formation energy is from the elements' crystals and O₂ and N₂ molecules, with no correction. The quench is many orders of magnitude faster than any real melt's, and the glass has no hydrogen or pores, so a deposited film may be denser or lighter. This composition may crystallise or unmix when it is really melted.", "check_against_measurements": "None of these values has been checked against measurements.", "atoms_in_the_cell": {"Mg": 14, "O": 48, "Si": 13, "Ti": 4}, "shows_crystalline_order": false, "formation_energy_ev_per_atom": -2.975, "r2scan_gap_ev": 3.203, "hse06_gap_ev": 4.571, "relaxation": {"converged": true, "steps": 8, "energy_change_ev": -0.142, "largest_force_left_ev_per_angstrom": 0.022}, "structure_from_the_learned_potential": {"cubic_cell_side_angstrom": 9.976, "positions_angstrom": {"Mg": [[7.086, 1.164, 0.75], [3.184, 6.65, 9.966], [0.301, 0.79, 4.051], [1.215, 4.071, 7.712], [1.662, 1.226, 6.762], [8.745, 5.778, 7.092], [3.442, 1.658, 3.883], [5.123, 0.158, 5.6], [8.651, 3.852, 2.661], [5.508, 7.077, 6.771], [0.484, 6.358, 4.567], [1.53, 8.734, 2.153], [4.525, 5.155, 4.555], [4.267, 1.624, 8.789]], "O": [[7.651, 9.334, 1.475], [5.958, 0.622, 9.184], [6.371, 4.526, 1.079], [3.793, 3.721, 3.347], [0.49, 4.602, 5.937], [8.707, 5.601, 3.739], [5.357, 1.148, 3.903], [6.948, 2.924, 4.904], [2.108, 7.81, 6.355], [1.451, 4.778, 3.653], [2.02, 7.59, 3.744], [3.711, 1.545, 0.689], [9.43, 7.173, 0.663], [8.145, 2.448, 9.568], [4.938, 4.498, 6.37], [2.008, 2.459, 5.216], [5.084, 1.775, 6.765], [9.595, 7.345, 6.166], [5.98, 9.02, 6.928], [0.271, 2.295, 7.745], [7.063, 6.177, 5.814], [7.745, 1.134, 7.305], [6.06, 5.742, 3.383], [4.327, 6.143, 8.372], [7.534, 6.063, 8.924], [3.405, 9.628, 4.941], [5.679, 3.741, 8.606], [1.167, 0.647, 0.284], [7.869, 0.491, 3.991], [0.234, 5.462, 8.622], [3.066, 3.705, 8.182], [1.718, 3.07, 1.412], [9.769, 2.745, 3.93], [2.782, 0.402, 8.173], [1.617, 5.699, 0.891], [7.993, 3.719, 7.442], [0.538, 9.9, 5.833], [7.291, 2.353, 2.322], [7.834, 8.852, 8.736], [2.051, 0.775, 2.703], [4.258, 7.047, 5.18], [6.221, 7.15, 1.084], [9.016, 4.605, 0.82], [7.448, 7.928, 3.765], [9.782, 9.137, 2.998], [4.052, 5.756, 1.587], [0.666, 8.859, 8.256], [2.437, 8.423, 0.252]], "Si": [[2.217, 1.528, 1.231], [0.113, 5.715, 0.246], [1.827, 9.537, 9.195], [5.672, 5.803, 1.763], [8.185, 9.159, 3.012], [7.386, 6.375, 4.243], [4.39, 4.574, 7.959], [2.985, 8.061, 4.983], [8.677, 2.298, 8.025], [6.824, 1.762, 3.735], [0.635, 8.495, 6.647], [6.815, 9.89, 8.018], [0.921, 3.597, 4.72]], "Ti": [[6.26, 3.081, 6.594], [7.408, 4.347, 9.573], [7.754, 7.71, 0.16], [2.603, 4.468, 2.196]]}}, "structure_relaxed_by_dft": {"cubic_cell_side_angstrom": 9.976, "positions_angstrom": {"Mg": [[7.114, 1.186, 0.75], [3.18, 6.683, 9.964], [0.285, 0.778, 4.075], [1.2, 4.072, 7.721], [1.701, 1.238, 6.765], [8.753, 5.797, 7.087], [3.442, 1.624, 3.883], [5.173, 0.123, 5.56], [8.702, 3.86, 2.668], [5.494, 7.061, 6.776], [0.494, 6.387, 4.554], [1.559, 8.747, 2.183], [4.503, 5.165, 4.527], [4.27, 1.624, 8.833]], "O": [[7.675, 9.353, 1.495], [5.972, 0.62, 9.201], [6.321, 4.533, 1.016], [3.782, 3.719, 3.303], [0.498, 4.613, 5.939], [8.712, 5.622, 3.733], [5.373, 1.132, 3.865], [6.947, 2.916, 4.909], [2.129, 7.797, 6.366], [1.442, 4.772, 3.659], [2.042, 7.594, 3.755], [3.662, 1.602, 0.705], [9.411, 7.184, 0.626], [8.167, 2.431, 9.56], [4.88, 4.479, 6.342], [2.036, 2.473, 5.218], [5.141, 1.745, 6.75], [9.604, 7.36, 6.157], [5.987, 9.012, 6.936], [0.28, 2.295, 7.731], [7.056, 6.181, 5.805], [7.794, 1.079, 7.324], [6.067, 5.72, 3.359], [4.314, 6.133, 8.344], [7.54, 6.026, 8.918], [3.428, 9.626, 4.954], [5.649, 3.717, 8.561], [1.14, 0.666, 0.283], [7.896, 0.504, 3.993], [0.209, 5.47, 8.6], [3.046, 3.69, 8.184], [1.654, 3.069, 1.474], [9.779, 2.743, 3.947], [2.785, 0.412, 8.195], [1.603, 5.706, 0.851], [7.991, 3.701, 7.45], [0.585, 9.902, 5.842], [7.315, 2.381, 2.327], [7.805, 8.813, 8.755], [2.029, 0.773, 2.709], [4.274, 7.045, 5.175], [6.216, 7.151, 1.078], [9.013, 4.623, 0.826], [7.412, 7.932, 3.76], [9.79, 9.081, 3.045], [4.034, 5.772, 1.585], [0.676, 8.855, 8.259], [2.435, 8.455, 0.273]], "Si": [[2.177, 1.53, 1.243], [0.1, 5.719, 0.217], [1.818, 9.555, 9.206], [5.646, 5.805, 1.747], [8.194, 9.153, 3.041], [7.381, 6.375, 4.234], [4.363, 4.564, 7.943], [3.0, 8.06, 4.996], [8.687, 2.284, 8.02], [6.84, 1.769, 3.734], [0.661, 8.494, 6.652], [6.811, 9.885, 8.025], [0.929, 3.591, 4.742]], "Ti": [[6.234, 3.103, 6.588], [7.41, 4.345, 9.563], [7.745, 7.755, 0.214], [2.567, 4.455, 2.194]]}}, "run_times": ["a learned potential's quench at 7 K/ps in LAMMPS, 4 melts to a run, 4 runs (399 to 401 atoms): 4,148 to 4,260 s each on 4 vCPUs (AMD EPYC).", "a learned potential's quench of 6 small cells in LAMMPS (81 atoms): 193 s on 4 vCPUs (AMD EPYC).", "r²SCAN relaxation, 6 runs (79 to 81 atoms): 20 to 64 s each on 16 vCPUs (AMD EPYC, Intel Xeon).", "r²SCAN single point, 6 runs (79 to 81 atoms): 6 to 14 s each on 16 vCPUs (AMD EPYC, Intel Xeon).", "HSE06 single point, 6 runs (79 to 81 atoms): 17 to 49 s each on 16 vCPUs (AMD EPYC, Intel Xeon)."]}